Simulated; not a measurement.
{"series": "Wet etching by H₃O⁺ (hydrolysis), with 3 further water molecules: M(OH)₂(H₂O)–NH₂", "what_changes": "the element M", "about": "These values are gathered from the members' own records, and the series may have further members that aren't given here. A pair of members is compared in the methods that have both. The methods disagree on it if two put it in opposite orders, each by more than any stated margin, and it's otherwise too close to tell if one is within that margin. Signs are counted likewise. A percentage is null where the mean size is within the margin. Agreement between methods doesn't show that they're right.", "quantities": [{"quantity": "the free-energy barrier at 25 °C, in kJ/mol, as the largest rise from the separate reactants, their complex or an intermediate", "methods_and_checks": ["Each cluster is a free molecule, whose name gives the bond that breaks after a dash, or as atoms 1 and 2 of its SMILES, and one step's rate isn't a film's etch rate. The functionals' values are def2-TZVPD single points by PySCF 2.15.1, in SMD water unless another continuum is named, on B3LYP-D4's structures, which a learned potential proposed, and with B3LYP-D4's vibrations. Any CCSD(T) is Psi4 1.11's DLPNO, with MP2's correction to the basis limit and ωB97M-V's solvation. The separate reactants are the cluster alone, and the etchant with its waters, each at 1 mol/L but for water, which is pure. Every method's barrier is along the path whose top is the lowest found by ωB97M-V, though it may start from a minimum beside that path, and every method's highest free energy is on that same path, which needn't be the lowest by the other methods. These calculations missed their check against measurements. ωB97M-V's barriers are 13 kJ/mol (17%) off on average for molecules in water, and order 49 of 53 clearly different pairs rightly, but its differences are about as far off as the measured ones are large. Against films' etch rates it's 27 kJ/mol (30%) off for Si, Ge and their compounds, and 44 (54%) too low for metals' oxides. It orders only 24 of 35 clear pairs of films rightly, and wrongly makes nitride faster than silica in dilute HF, and Ge slower than Si in H₂O₂.", "A metal starts with at most four neighbours here, fewer than it has in many solids, and so may react far more easily than its film. Its levels include its uptake of water, which is taken to be fast, so they aren't like for like with a nonmetal's. It can take up only the case's own few waters, which it shares with any second metal, so it may still have too few.", "Water's own path also runs in such a bath, so a barrier above water's doesn't mean that this etchant slows the step."], "members": [{"member": "Al(OH)₂(H₂O)–NH₂", "note": "Hydrolysis. The cluster's form has NH₃(Al) and OH(Al) in place of the named form's NH₂(Al) and OH₂(Al), since none was found that is clearly lower by ωB97M-V.", "ωB97M-V": 38.4, "PBE0-D3(BJ)": 37.1, "r²SCAN-D4": 38.9, "LC-ωPBE-D3(BJ)": 40.9, "CCSD(T)": 40.5, "ωB97M-V in C-PCM": 37.8}, {"member": "Ga(OH)₂(H₂O)–NH₂", "note": "Hydrolysis. The cluster's form has NH₃(Ga) and OH(Ga) in place of the named form's NH₂(Ga) and OH₂(Ga), since none was found that is clearly lower by ωB97M-V.", "ωB97M-V": 50.2, "PBE0-D3(BJ)": 56.4, "r²SCAN-D4": 50.2, "LC-ωPBE-D3(BJ)": 57.3, "ωB97M-V in C-PCM": 49.3}, {"member": "In(OH)₂(H₂O)–NH₂", "note": "Hydrolysis. The cluster's form has NH₃(In) and OH(In) in place of the named form's NH₂(In) and OH₂(In), since none was found that is clearly lower by ωB97M-V.", "ωB97M-V": 55.3, "PBE0-D3(BJ)": 55.3, "r²SCAN-D4": 57.9, "LC-ωPBE-D3(BJ)": 58.3, "ωB97M-V in C-PCM": 64.0}], "agreement": {"margin": 4.0, "all methods": {"on_each_member's_sign": {"agree": 3, "disagree": 0}, "on_each_pair's_order": {"agree": 2, "disagree": 0, "too_close_to_tell": 1}}, "PBE0-D3(BJ) against ωB97M-V": {"on_each_member's_sign": {"agree": 3, "disagree": 0}, "on_each_pair's_order": {"agree": 2, "disagree": 0, "too_close_to_tell": 1}, "mean_difference": 1.63, "mean_absolute_difference_as_percent_of_the_mean_size": 5.2, "mean_absolute_difference_in_changes_between_members_as_percent_of_their_mean_size": 44.4}, "r²SCAN-D4 against ωB97M-V": {"on_each_member's_sign": {"agree": 3, "disagree": 0}, "on_each_pair's_order": {"agree": 3, "disagree": 0}, "mean_difference": 1.03, "mean_absolute_difference_as_percent_of_the_mean_size": 2.2, "mean_absolute_difference_in_changes_between_members_as_percent_of_their_mean_size": 15.4}, "LC-ωPBE-D3(BJ) against ωB97M-V": {"on_each_member's_sign": {"agree": 3, "disagree": 0}, "on_each_pair's_order": {"agree": 2, "disagree": 0, "too_close_to_tell": 1}, "mean_difference": 4.2, "mean_absolute_difference_as_percent_of_the_mean_size": 8.8, "mean_absolute_difference_in_changes_between_members_as_percent_of_their_mean_size": 27.2}, "ωB97M-V in C-PCM against ωB97M-V": {"on_each_member's_sign": {"agree": 3, "disagree": 0}, "on_each_pair's_order": {"agree": 3, "disagree": 0}, "mean_difference": 2.4, "mean_absolute_difference_as_percent_of_the_mean_size": 7.1, "mean_absolute_difference_in_changes_between_members_as_percent_of_their_mean_size": 56.8}}}, {"quantity": "the path's highest free energy above the separate reactants at 25 °C, in kJ/mol", "methods_and_checks": ["Each cluster is a free molecule, whose name gives the bond that breaks after a dash, or as atoms 1 and 2 of its SMILES, and one step's rate isn't a film's etch rate. The functionals' values are def2-TZVPD single points by PySCF 2.15.1, in SMD water unless another continuum is named, on B3LYP-D4's structures, which a learned potential proposed, and with B3LYP-D4's vibrations. Any CCSD(T) is Psi4 1.11's DLPNO, with MP2's correction to the basis limit and ωB97M-V's solvation. The separate reactants are the cluster alone, and the etchant with its waters, each at 1 mol/L but for water, which is pure. Every method's barrier is along the path whose top is the lowest found by ωB97M-V, though it may start from a minimum beside that path, and every method's highest free energy is on that same path, which needn't be the lowest by the other methods. These calculations missed their check against measurements. ωB97M-V's barriers are 13 kJ/mol (17%) off on average for molecules in water, and order 49 of 53 clearly different pairs rightly, but its differences are about as far off as the measured ones are large. Against films' etch rates it's 27 kJ/mol (30%) off for Si, Ge and their compounds, and 44 (54%) too low for metals' oxides. It orders only 24 of 35 clear pairs of films rightly, and wrongly makes nitride faster than silica in dilute HF, and Ge slower than Si in H₂O₂.", "A metal starts with at most four neighbours here, fewer than it has in many solids, and so may react far more easily than its film. Its levels include its uptake of water, which is taken to be fast, so they aren't like for like with a nonmetal's. It can take up only the case's own few waters, which it shares with any second metal, so it may still have too few.", "Water's own path also runs in such a bath, so a barrier above water's doesn't mean that this etchant slows the step."], "members": [{"member": "Al(OH)₂(H₂O)–NH₂", "ωB97M-V": 31.7, "PBE0-D3(BJ)": 29.5, "r²SCAN-D4": 25.7, "LC-ωPBE-D3(BJ)": 37.6, "CCSD(T)": 35.6, "ωB97M-V in C-PCM": 22.3}, {"member": "Ga(OH)₂(H₂O)–NH₂", "ωB97M-V": 40.4, "PBE0-D3(BJ)": 38.5, "r²SCAN-D4": 34.4, "LC-ωPBE-D3(BJ)": 48.1, "ωB97M-V in C-PCM": 30.1}, {"member": "In(OH)₂(H₂O)–NH₂", "ωB97M-V": 7.1, "PBE0-D3(BJ)": 15.6, "r²SCAN-D4": 3.4, "LC-ωPBE-D3(BJ)": 18.9, "ωB97M-V in C-PCM": -4.7}], "agreement": {"margin": 4.0, "all methods": {"on_each_member's_sign": {"agree": 2, "disagree": 1}, "on_each_pair's_order": {"agree": 3, "disagree": 0}}, "PBE0-D3(BJ) against ωB97M-V": {"on_each_member's_sign": {"agree": 3, "disagree": 0}, "on_each_pair's_order": {"agree": 3, "disagree": 0}, "mean_difference": 1.47, "mean_absolute_difference_as_percent_of_the_mean_size": 15.9, "mean_absolute_difference_in_changes_between_members_as_percent_of_their_mean_size": 32.1}, "r²SCAN-D4 against ωB97M-V": {"on_each_member's_sign": {"agree": 2, "disagree": 0, "too_close_to_tell": 1}, "on_each_pair's_order": {"agree": 3, "disagree": 0}, "mean_difference": -5.23, "mean_absolute_difference_as_percent_of_the_mean_size": 19.8, "mean_absolute_difference_in_changes_between_members_as_percent_of_their_mean_size": 6.9}, "LC-ωPBE-D3(BJ) against ωB97M-V": {"on_each_member's_sign": {"agree": 3, "disagree": 0}, "on_each_pair's_order": {"agree": 3, "disagree": 0}, "mean_difference": 8.47, "mean_absolute_difference_as_percent_of_the_mean_size": 32.1, "mean_absolute_difference_in_changes_between_members_as_percent_of_their_mean_size": 17.7}, "ωB97M-V in C-PCM against ωB97M-V": {"on_each_member's_sign": {"agree": 2, "disagree": 1}, "on_each_pair's_order": {"agree": 3, "disagree": 0}, "mean_difference": -10.5, "mean_absolute_difference_as_percent_of_the_mean_size": 39.8, "mean_absolute_difference_in_changes_between_members_as_percent_of_their_mean_size": 7.2}}}]}